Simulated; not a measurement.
{"material": "P-3m1 PtS₂(0001) on P-3m1 MgCl₂(0001)", "family": "junctions of semiconductors and insulators", "design": {"substrate": "MgCl2", "film": "PtS2", "fit": 1}, "method": "One abrupt interface between two stoichiometric slabs in vacuum, at 0 K, with the film strained to the substrate. Indices are on the axes of each space group's standard setting. Each crystal was relaxed beforehand in r²SCAN+rVV10 in VASP. The learned potential PET-MAD ranked its faces and endings, and with D3 chose the arrangement, and but for magnetic metals and some other magnets set the film's thinning and inner displacements and each slab's far face, which DFT holds as they are. r²SCAN+rVV10 in our DFT code (PAW, 480 eV, dipole correction) relaxed up to 6 Å on each side of the interface, and the same atoms of each slab alone, for up to three pairs of endings. The values are those of the pair with the highest work of separation less the cost of its two cuts, which is the potential's less what the bare slabs gain in DFT. Band edges are those of the unstrained bulk crystals in HSE06, plus any spin–orbit shift from r²SCAN in VASP, lined up by the atoms' potentials in each slab's middle, and followed to the interface along any field there.", "check_against_measurements": {"summary": "The valence offsets were compared with published measurements on 103 pairs, whatever face was measured, and the conduction offsets on 40, many of them derived from measured gaps. They were 0.91 and 0.93 eV off (root mean square). Half of the valence offsets were within 0.38 eV, but 19 missed by over 1 eV, and the worst by 3.9 eV. Sorted afterwards, those with a face that is said to be made neutral by a partly filled plane, or with a warning of a field, did no better than predicting no change, and those with a gap of over 6 eV were about 1.2 eV off. The work and the dipole are unchecked. About a fifth of the library was added after this comparison: most of its magnets, ordered alloys and semimetals, every crystal of over 24 atoms, and those with Pr, Nd or a noble gas.", "properties": {"valence offset": {"bar": "missed, with a mean error in a change of 0.92 eV, against a bar of 0.35 and 1.76 for predicting no change", "least_change_taken_as_resolved": "0.95 eV"}, "conduction offset": {"bar": "missed, with a mean error in a change of 0.70 eV, against a bar of 0.35 and 1.42 for predicting no change", "least_change_taken_as_resolved": "0.95 eV"}}}, "warnings": ["Nothing tests how far the two crystals would react in time, or whether this interface could be grown. Other faces, endings or oxygen contents can give very different values."], "caution": "Some of these results are doubtful; see the notes after them.", "substrate": {"formula": "MgCl2", "space_group": "P-3m1", "lattice_lengths_A": [3.615, 3.615, 5.845], "face": "(0001)", "cells_in_the_ending": 1, "outer_planes_before_relaxing": "Cl, Mg at 1.4 Å, Cl at 2.7 Å", "on_the_relaxed_bare_face": "each element's outermost atom lies at a depth of 0.0 Å for Cl and 1.4 Å for Mg", "hse06_gap_eV": 7.0, "r2scan_rvv10_gap_without_spin_orbit_coupling_eV": 6.38, "spin_orbit_coupling_included": false, "bare_ionisation_energy_eV": 8.91, "bare_electron_affinity_eV": 1.9}, "film": {"formula": "PtS2", "space_group": "P-3m1", "lattice_lengths_A": [3.556, 3.556, 5.094], "face": "(0001)", "cells_in_the_ending": 1, "outer_planes_before_relaxing": "S, Pt at 1.2 Å, S at 2.5 Å", "on_the_relaxed_bare_face": "each element's outermost atom lies at a depth of 0.0 Å for S and 1.2 Å for Pt", "note": "The lattice lengths are the unstrained crystal's, and the bare levels the strained film's.", "hse06_gap_eV": 1.2, "r2scan_rvv10_gap_without_spin_orbit_coupling_eV": 0.73, "spin_orbit_coupling_included": true, "bare_ionisation_energy_eV": 6.01, "bare_electron_affinity_eV": 4.81}, "fit": "1 cell of PtS₂(0001) on 1 of MgCl₂(0001), with [2-1-10] along [11-20], in 11.3 Å² and 27 atoms; the film is strained by +1.7% and +1.7% in the plane and −2.5% along its normal", "values": {"valence_offset_eV": 3.09, "conduction_offset_eV": -2.72, "work_of_separation_J_per_m2": 0.25, "shortest_distance_across_A": 3.65, "interface_dipole_eV": 0.19, "alignment": "straddling (type I), with the lower conduction edge in PtS₂ and the higher valence edge in PtS₂"}, "standard_errors": {}, "definitions": {"valence_offset_eV": "The film's valence edge less the substrate's.", "conduction_offset_eV": "The film's conduction edge less the substrate's.", "work_of_separation_J_per_m2": "The energy to part the interface into two relaxed slabs, with the film still strained.", "shortest_distance_across_A": "The shortest distance between an atom of the substrate and one of the film.", "interface_dipole_eV": "How far joining raises the film's levels against the substrate's, from where a common vacuum level puts them."}, "search": ["the learned potential PET-MAD, with D3's dispersion, relaxed 32 placings, and has a work of separation of 0.27 J/m² for this one", "MgCl₂ ends, before relaxing and in one cell of its face, in Cl, Mg at 1.4 Å, Cl at 2.7 Å", "PtS₂ ends, before relaxing and in one cell of its face, in S, Pt at 1.2 Å, S at 2.5 Å"], "other_endings": [], "bonding": "shortest distance across 3.65 Å (S–Cl, the film's atom first); contacts within 1.17 times their covalent radii and 0.7 Å of both atoms' shortest: none", "structure": {"cell_A": [[3.615, 0.0, 0.0], [-1.807, 3.13, 0.0], [0.0, 0.0, 60.48]], "symbols": "Cl Mg Cl Cl Mg Cl Cl Mg Cl Cl Mg Cl S Pt S S Pt S S Pt S S Pt S S Pt S", "substrate_atoms": 12, "positions_from_the_learned_potential_A": [[1.8, 1.04, 7.49], [1.8, 3.13, 8.87], [-0.0, 2.08, 10.23], [1.81, 1.04, 13.33], [0.0, 0.0, 14.69], [-0.0, 2.09, 16.06], [1.81, 1.04, 19.17], [0.0, 0.0, 20.54], [-0.0, 2.09, 21.9], [1.75, 3.11, 25.04], [-0.05, 2.07, 26.4], [1.75, 1.02, 27.78], [1.74, 0.99, 52.99], [1.74, 3.08, 51.79], [-0.06, 2.04, 50.61], [1.75, 1.0, 48.02], [1.75, 3.09, 46.83], [-0.06, 2.04, 45.63], [1.75, 1.0, 43.05], [1.75, 3.09, 41.86], [-0.06, 2.04, 40.67], [1.75, 1.0, 38.09], [1.75, 3.09, 36.9], [-0.06, 2.04, 35.71], [1.75, 0.99, 33.12], [1.75, 3.08, 31.94], [-0.06, 2.04, 30.75]], "relaxed_positions_A": [[1.8, 1.04, 7.49], [1.8, 3.13, 8.87], [-0.0, 2.08, 10.23], [1.81, 1.04, 13.33], [0.0, 0.0, 14.69], [0.0, 2.09, 16.06], [1.81, 1.04, 19.17], [0.0, 0.0, 20.54], [0.0, 2.09, 21.9], [1.76, 3.11, 25.02], [-0.05, 2.06, 26.39], [1.76, 1.02, 27.75], [1.75, 0.99, 52.99], [1.75, 3.08, 51.79], [-0.06, 2.04, 50.61], [1.75, 1.0, 48.02], [1.75, 3.09, 46.83], [-0.06, 2.04, 45.63], [1.75, 1.0, 43.05], [1.75, 3.09, 41.86], [-0.06, 2.04, 40.67], [1.75, 1.0, 38.09], [1.75, 3.09, 36.9], [-0.06, 2.04, 35.71], [1.75, 1.0, 33.14], [1.75, 3.08, 31.95], [-0.05, 2.04, 30.75]], "largest_force_eV_per_A": 0.012}, "notes_on_the_results": {"warnings": ["The joined cell has rearranged, moving an atom of Mg in MgCl₂ by 2.1 Å, and another search could end elsewhere.", "Alone, the slab of MgCl₂ has rearranged, moving an atom of Cl by 2.1 Å, much as in the joined cell. Its bare levels are that slab's, and the work is measured against it."]}, "run_times": ["structure search with the learned potential PET-MAD and D3 (27 atoms): 71 s on 16 vCPUs (AMD EPYC).", "r²SCAN+rVV10 potentials and edges of a bulk crystal in our DFT code, 2 runs (3 atoms): 4 s each on 16 vCPUs (AMD EPYC).", "HSE06 band edges of a bulk crystal in our DFT code, 2 runs (3 atoms): 5 to 6 s each on 16 vCPUs (AMD EPYC, Intel Xeon).", "r²SCAN+rVV10 relaxation of a slab in our DFT code, 3 runs (12 to 27 atoms): 22 to 115 s each on 16 vCPUs (Intel Xeon).", "r²SCAN+rVV10 single point of a slab in our DFT code, 3 runs (12 to 27 atoms): 14 to 40 s each on 16 vCPUs (Intel Xeon)."]}